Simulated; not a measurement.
{"series": "Adsorption of the hydrides of Si, P, S and Cl on fluorinated α-Al₂O₃(0001), with 15.3 bridging F per nm²", "what_changes": "the element", "about": "These values are gathered from the members' own records, and the series may have further members that aren't given here. A pair of members is compared in the methods that have both. The methods disagree on it if two put it in opposite orders, each by more than any stated margin, and it's otherwise too close to tell if one is within that margin. Signs are counted likewise. A percentage is null where the mean size is within the margin. Agreement between methods doesn't show that they're right.", "quantities": [{"quantity": "adsorption energy, in eV", "methods_and_checks": ["Plane-wave PAW DFT, with one adsorbate in a periodic slab's cell. A learned potential proposed the poses, r²SCAN+rVV10 relaxed the best, and the other functionals took its lowest structure, which they relaxed again on metals and left as it was elsewhere, so another form may be lower in them. Each value is for the lowest structure found in which the adsorbate stays whole, counted from the clean slab and the free adsorbate, and is negative for binding. A member that reacted in every start, or in effect in its lowest structure, is missing. Reactions weren't searched for and no barrier was calculated, so a member with no remark on a lower product may be only metastable too. Members can also differ in their cell, as each one's coverage shows, and unlike surfaces in their slab's thickness and in how fully they're ended."], "members": [{"member": "SiH4", "note": "0.7 per nm²; no bond to the surface; its class is unchecked against measurements", "r²SCAN+rVV10": -0.16, "rev-vdW-DF2": -0.16, "RPBE-D3": -0.19, "HSE06-D3": -0.23, "ωB97M-V": -0.18}, {"member": "PH3", "note": "0.7 per nm²; no bond to the surface; its class is unchecked against measurements", "r²SCAN+rVV10": -0.15, "rev-vdW-DF2": -0.14, "RPBE-D3": -0.16, "HSE06-D3": -0.21, "ωB97M-V": -0.16}, {"member": "H2S", "note": "0.7 per nm²; no bond to the surface; its class is unchecked against measurements", "r²SCAN+rVV10": -0.15, "rev-vdW-DF2": -0.14, "RPBE-D3": -0.17, "HSE06-D3": -0.2, "ωB97M-V": -0.16}, {"member": "HCl", "note": "0.7 per nm²; no bond to the surface; its class is unchecked against measurements", "r²SCAN+rVV10": -0.15, "rev-vdW-DF2": -0.13, "RPBE-D3": -0.17, "HSE06-D3": -0.18, "ωB97M-V": -0.15}], "agreement": {"margin": 0.05, "all methods": {"on_each_member's_sign": {"agree": 4, "disagree": 0}, "on_each_pair's_order": {"agree": 0, "disagree": 0, "too_close_to_tell": 6}}, "rev-vdW-DF2 against r²SCAN+rVV10": {"on_each_member's_sign": {"agree": 4, "disagree": 0}, "on_each_pair's_order": {"agree": 0, "disagree": 0, "too_close_to_tell": 6}, "mean_difference": 0.01, "mean_absolute_difference_as_percent_of_the_mean_size": 6.6, "mean_absolute_difference_in_changes_between_members_as_percent_of_their_mean_size": null}, "RPBE-D3 against r²SCAN+rVV10": {"on_each_member's_sign": {"agree": 4, "disagree": 0}, "on_each_pair's_order": {"agree": 0, "disagree": 0, "too_close_to_tell": 6}, "mean_difference": -0.02, "mean_absolute_difference_as_percent_of_the_mean_size": 13.1, "mean_absolute_difference_in_changes_between_members_as_percent_of_their_mean_size": null}, "HSE06-D3 against r²SCAN+rVV10": {"on_each_member's_sign": {"agree": 4, "disagree": 0}, "on_each_pair's_order": {"agree": 0, "disagree": 0, "too_close_to_tell": 6}, "mean_difference": -0.0525, "mean_absolute_difference_as_percent_of_the_mean_size": 34.4, "mean_absolute_difference_in_changes_between_members_as_percent_of_their_mean_size": null}, "ωB97M-V against r²SCAN+rVV10": {"on_each_member's_sign": {"agree": 4, "disagree": 0}, "on_each_pair's_order": {"agree": 0, "disagree": 0, "too_close_to_tell": 6}, "mean_difference": -0.01, "mean_absolute_difference_as_percent_of_the_mean_size": 6.6, "mean_absolute_difference_in_changes_between_members_as_percent_of_their_mean_size": null}}}]}